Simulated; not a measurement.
{"title": "Diffusion of Os through TaC, as an interstitial", "series": ["Guests in TaC, between the sites", "Os in conducting carbides, between the sites"], "method": "Plane-wave PAW DFT in our DFT code, in a neutral periodic cell of the ideal crystal, of fixed size, at 0 K, with no zero-point energy or spin–orbit coupling. The learned potential PET-OMat-S 1.0 proposed starting structures, and gives none of the values. r²SCAN relaxed them with quicker settings: a 2×2×2 k-mesh, a smearing of 0.2 eV, coarser grids, larger cores for a host's late metals, and plane waves that fade out around 390 eV. r²SCAN's energies are single points at those structures, on a 5×5×5 mesh (interpolated from a coarser one) with that cutoff at 570 eV and a search for lower electronic and magnetic states, and are extrapolated from a smearing of 0.1 eV to none. PBEsol, RPBE and optB86b-vdW gave single points on the coarse mesh, with spin only where r²SCAN has moments and with those structures stretched to each one's own lattice, and take r²SCAN's correction for the mesh. Tantalum has 13 valence electrons.", "search": "The potential found 8 forms and tried 81 paths between them. r²SCAN then made 15 relaxations, screened the saddles that could matter by single points, and made 10 climbing-image elastic bands, from bent starts. No saddle's vibrations were calculated. The search lets the guest push out a host atom that stays near, but adds no other defect to the ideal crystal. This is diffusion through the perfect lattice, while in a real film grain boundaries are often much faster.", "definitions": "The migration barrier is the highest saddle of the lowest path found on which the guest can travel without end, over the defect's lowest form. The highest saddle over the guest's own element is the solution energy plus the barrier. The guest comes from hexagonal close-packed Os. The host's formation energy takes its carbon from diamond. A relaxation volume is by how much the defect would swell a free crystal, and directions are on the conventional cell's three axes.", "known_errors": "Interstitials' barriers in compounds haven't been checked against measurements. In tests, a final mesh 1.6 times as dense moved 9 barriers by 0.01 eV on average (0.4% of their size, and 0.03 eV at most), and 21 vacancies' formation energies by 0.03 eV on average (1.4% of their size, and 0.13 eV at most). Cells of twice the size moved 14 barriers by 0.09 eV on average (3.0% of their size, and 0.39 eV at most), and 12 vacancies' formation energies by 0.07 eV on average (2.3% of their size, and 0.29 eV at most). VASP in our DFT code's place moved 7 barriers by 0.01 eV on average (0.3% of their size, and 0.02 eV at most), and 4 vacancies' formation energies by 0.01 eV on average (0.3% of their size, and 0.02 eV at most). The search can miss a lower path or form. Of 53 routes that a test searched again, twice as hard and with other potentials, 4 ended with a saddle or a resting form over 0.1 eV lower, and 2 with one that much higher, by up to 23% of the barrier. ", "host": {"name": "TaC", "structure": "rock salt", "space_group": "Fm-3m (225)", "r²SCAN lattice constants, Å": [4.462, 4.462, 4.462], "r²SCAN bulk modulus, GPa": 336, "supercell": "128 sites, at least 12.62 Å from their images", "formation energy, eV per atom": {"r²SCAN": -0.74, "PBEsol": -0.68, "RPBE": -0.65, "optB86b-vdW": -0.7}, "r²SCAN mean Bader charges, e": {"Ta": 2.0, "C": -2.0}, "r²SCAN chemical potentials, in eV from the pure elements'": {"Ta-rich (where C vacancies cost nothing)": {"Ta": -0.85, "C": -0.63}, "C-rich": {"Ta": -1.48, "C": 0.0}}}, "values": {"migration barrier, eV": {"r²SCAN": 1.32, "PBEsol": 1.25, "RPBE": 1.3, "optB86b-vdW": 1.25}, "solution energy, eV": {"r²SCAN": 10.11, "PBEsol": 10.34, "RPBE": 9.8, "optB86b-vdW": 10.12}, "highest saddle over the guest's own element, eV": {"r²SCAN": 11.43, "PBEsol": 11.59, "RPBE": 11.1, "optB86b-vdW": 11.37}, "directions": "That barrier is for travel in all three dimensions.", "agreement": "r²SCAN, PBEsol, RPBE and optB86b-vdW put the migration barrier from 1.25 to 1.32 eV, a spread of 5% of r²SCAN's value."}, "rates": {"about": "Each is log₁₀ of a rate in s⁻¹, as ν exp(−E/kT) with that functional's energy. ν is 3 THz, the frequency in a sine-shaped well of the limiting hop's r²SCAN height, length and mass. That leaves out the entropy and the number of equivalent hops, which can add two or more decades, and an error of 0.1 eV is 0.75 decades at 400 °C.", "one interstitial's passages over the highest saddle": {"100 °C": {"r²SCAN": -5.3, "PBEsol": -4.5, "RPBE": -5.1, "optB86b-vdW": -4.4}, "400 °C": {"r²SCAN": 2.6, "PBEsol": 3.1, "RPBE": 2.7, "optB86b-vdW": 3.1}, "800 °C": {"r²SCAN": 6.3, "PBEsol": 6.6, "RPBE": 6.4, "optB86b-vdW": 6.6}}}, "the lowest form, in r²SCAN": {"form": "The guest lies off the sites, 1.34 Å from the nearest. Empty or shared site: Ta (1.3 Å from the guest). An atom of Ta (2.2 Å from the guest) lies off the sites, 2.02 Å from an atom of C.", "guest's nearest atoms' distances, Å": {"C": [1.98, 1.98, 1.98, 2.51], "Ta": [2.24, 2.52, 2.52, 2.52]}, "guest's Bader charge, e": 0.0, "guest's Bader volume, Å³": 13.5, "guest's moment, μB": 0.0, "relaxation volume, Å³": 26.6, "atoms around the guest (x y z from it, Å)": "C -1.66 0.77 0.76; C 0.77 -1.66 0.76; C 0.77 0.77 -1.66; Ta 1.29 1.29 1.29; C -1.45 -1.45 -1.45; Ta -1.66 -1.66 0.90; Ta -1.66 0.91 -1.66; Ta 0.91 -1.66 -1.66; C 0.81 0.81 3.19; C 0.81 3.20 0.81; C 3.20 0.81 0.81; Ta -1.47 0.78 3.01; Ta 0.78 -1.47 3.01; Ta -1.47 3.01 0.78; Ta 0.78 3.01 -1.47; Ta 3.01 -1.47 0.78; Ta 3.01 0.78 -1.47"}, "the highest saddle, in r²SCAN": {"on a hop in which": "the guest moves 1.54 Å and an atom of Ta moves 1.04 Å", "guest's nearest atoms' distances, Å": {"C": [1.93, 1.93, 2.5, 2.5], "Ta": [2.16, 2.43]}, "guest's Bader charge, e": -0.17, "guest's Bader volume, Å³": 13.9, "guest's moment, μB": 0.0, "relaxation volume, Å³": 25.8, "atoms around the guest (x y z from it, Å)": "C -1.70 -0.92 0.00; C 0.92 1.70 0.00; Ta 1.53 -1.53 0.00; Ta -1.72 1.72 0.00; C 0.90 -0.91 2.15; C 0.91 -0.90 -2.15; Ta -1.43 -0.83 2.21; Ta 0.83 1.43 -2.21; Ta 0.84 1.44 2.21; Ta -1.44 -0.84 -2.21; C -1.45 1.45 2.23; C -1.45 1.45 -2.24; Ta -1.42 -3.12 0.00; Ta 3.12 1.42 0.00; C 3.37 -0.80 0.00; C 0.80 -3.37 0.00"}, "path": {"about": "Energies here are r²SCAN's with the quicker settings, over form A, which is the lowest with the final ones. These hops can be repeated without end, and each round advances the guest by 1.58 Å along [1 -1 0] on average.", "forms": {"A": {"energy, eV": 0.0, "form": "The guest lies off the sites, 1.34 Å from the nearest. Empty or shared site: Ta (1.3 Å from the guest). An atom of Ta (2.2 Å from the guest) lies off the sites, 2.02 Å from an atom of C."}}, "hops": [{"from": "A", "to": "A", "in which": "the guest moves 0.97 Å", "top, eV": 0.34}, {"from": "A", "to": "A", "in which": "the guest moves 1.54 Å and an atom of Ta moves 1.04 Å"}]}, "run_times": ["r²SCAN relaxation of the perfect supercell, in our DFT code (128 atoms): 65 s on 16 vCPUs (AMD EPYC).", "r²SCAN single points at the full cutoff, on the fine mesh with a search for lower electronic states, and on the coarse mesh, in our DFT code (128 atoms): 830 s on 32 vCPUs (Intel Xeon).", "single points in PBEsol, RPBE, optB86b-vdW, in our DFT code (128 atoms): 298 s on 8 vCPUs (AMD EPYC).", "relaxations of a reference crystal or molecule in each functional, in our DFT code, 8 runs (1 to 8 atoms): 9 to 24 s each on 8 vCPUs (AMD EPYC).", "a search for forms and paths with the learned potential PET-OMat-S 1.0, which only proposes structures (129 atoms): 1,598 s on 8 vCPUs (AMD EPYC).", "a stretch of the search for the lowest path, which is many r²SCAN relaxations and elastic bands, in our DFT code (129 atoms): 293 s on one H100.", "r²SCAN single points at the full cutoff, on the fine mesh with a search for lower electronic states, and on the coarse mesh, in our DFT code, 2 runs (129 atoms): 40 to 52 s each on one H100.", "single points in PBEsol, RPBE, optB86b-vdW, in our DFT code (129 atoms): 17 s on one H100."]}